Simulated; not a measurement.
{"formula": "Fr2Pt3Te4", "space_group": "Fmmm", "property": "effective masses", "method": {"name": "r²SCAN+rVV10 without spin–orbit coupling or phonons, as the bare bands' conductivity masses, averaged over each edge's carriers at 300 K", "program": "The DFT code and BoltzTraP2 26.3.1", "known_error": "In our tests against HSE06 with spin–orbit coupling, r²SCAN's mean masses were 8% off for the electrons of 12 semiconductors and 13% off for the holes of nine, which were mostly too light."}, "notes": ["A carrier's mass is the harmonic mean over directions.", "The distance to the next band is the least at one k-point, among the states within 0.1 eV of the edge.", "Spin–orbit coupling on its heavy atoms can change the masses markedly.", "Coordinates of k are in the reciprocal axes of the conventional cell.", "The remaining notes are on the crystal's structure and ground state.", "Nearly all the compounds of Fr from which the hull is built are copies of like elements' compounds, so a missing competing phase is likelier than usual.", "The gap in r²SCAN+rVV10 is typically 20 to 30% too narrow, by our tests."], "caution": "Some of these results are doubtful; see the notes after them.", "structure": {"cell": {"a": 6.99, "b": 12.182, "c": 14.314}, "sites": [["Fr", "8i", 0, 0, 0.3601], ["Pt", "4a", 0, 0, 0], ["Pt", "8e", 0.25, 0.25, 0], ["Te", "16m", 0, 0.1664, 0.1175]], "relaxed_in": "r²SCAN+rVV10", "starting_structure": "a guess, made by putting other elements into another crystal's structure, with its cell estimated from like compounds, by learned potentials and a fit to DFT's volumes"}, "values": {"electron_mass_mₑ": 0.71, "electron_masses_by_direction_mₑ": {"along a": 0.41, "along c": 1.0, "along b": 1.4}, "electron_density_of_states_mass_mₑ": 1.4, "effective_density_of_conduction_states_at_300_K_per_cm3": 4.2e+19, "conduction_bottom_at": "near k = (0.41, 0, 1)", "distance_to_the_next_conduction_band_eV": 0.46, "hole_mass_mₑ": 0.93, "hole_masses_by_direction_mₑ": {"along b": 0.49, "along c": 1.6, "along a": 1.7}, "hole_density_of_states_mass_mₑ": 2.0, "effective_density_of_valence_states_at_300_K_per_cm3": 7.3e+19, "valence_top_at": "zone-boundary point k = (0, 1, 1)", "distance_to_the_next_valence_band_eV": 0.29}, "ground_state": {"method": "r²SCAN+rVV10", "program": "dft", "energy_above_hull_meV_per_atom": 3, "magnetic_order": "none"}, "notes_on_the_results": {"notes": ["HSE06 puts the valence top near k = (0.69, 0, 0), so the holes' masses may differ from these."]}, "run_times": {"this_property": ["r²SCAN+rVV10 single point with band energies, 2 runs (9 atoms, 32 k-points): 28 s (bands at 26 k-points) and 29 s (bands at 44 k-points) on 4 vCPUs (Intel Xeon).", "r²SCAN+rVV10 single point with band energies, 4 runs (9 atoms, 32 k-points): from 31 s (bands at 253 k-points) to 50 s (bands at 259 k-points) on 16 vCPUs (Intel Xeon), summing to 2.9 min.", "BoltzTraP2, band interpolation and Boltzmann transport (9 atoms, 4 bands, 542 irreducible k-points): 20 s on 4 vCPUs (AMD EPYC).", "Together these used 51 vCPU-minutes."]}}